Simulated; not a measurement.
{"material": "Pm-3m SmRh(100) on Pbam Bi₂Al₄O₉(001)", "family": "metals on semiconductors and insulators", "design": {"substrate": "Bi2Al4O9", "film": "SmRh", "fit": 1}, "method": "One abrupt interface between two stoichiometric slabs in vacuum, at 0 K, with the film strained to the substrate. Indices are on the axes of each space group's standard setting. Each crystal was relaxed beforehand in r²SCAN+rVV10 in VASP. The learned potential PET-MAD ranked its faces and endings, and with D3 chose the arrangement, and but for magnetic metals and some other magnets set the film's thinning and inner displacements and each slab's far face, which DFT holds as they are. r²SCAN+rVV10 in our DFT code (PAW, 480 eV, dipole correction) relaxed up to 6 Å on each side of the interface, and the same atoms of each slab alone, for up to three pairs of endings. The values are those of the pair with the highest work of separation less the cost of its two cuts, which is the potential's less what the bare slabs gain in DFT. Band edges are those of the unstrained bulk crystals in HSE06, plus any spin–orbit shift from r²SCAN in VASP, lined up by the atoms' potentials in each slab's middle, and followed to the interface along any field there.", "check_against_measurements": {"summary": "The barriers were compared with published measurements on 249 pairs, whatever face was measured and with a pair's two barriers related by its measured gap, and were 0.45 eV off for electrons and 0.53 for holes (root mean square), with the largest misses on wide gaps. Their differences between two substrates under one metal beat predicting none, though for electrons only narrowly without the gaps of over 5 eV, but those between two metals on one substrate didn't: they were 0.44 eV off against 0.38, though 70% of those measured at 0.2 eV or more had the right sign. The works were compared with those of 62 pairs, mostly from liquid drops on ceramics or glass and then raised by 28% (the median by which the solid metals' calculated surface energies exceed their liquids' measured surface tensions), and were 0.76 J/m² too high on average, most of all on nitrides, SiC and diamond, and their differences were worse than predicting none (1.04 against 0.54 J/m²). The dipole is unchecked. Where two metals' barriers were calculated to differ by 0.65 eV or more, the measured difference was typically a third of that, so a ranking of metals is the calculation's, and may not hold in real contacts. The 25 electron barriers that were calculated at 0.6 eV or less, with 1.5 eV or more for holes, were 0.5 eV too low on average. About a fifth of the library was added after this comparison: most of its magnets, ordered alloys and semimetals, every crystal of over 24 atoms, and those with Pr, Nd or a noble gas. Eleven electron barriers with those metals, seven of them Cr's, were then 0.77 eV off, or 0.43 without Cr on BN, which was 2.2 eV too low. Three more were stopped unfinished.", "properties": {"electron barrier": {"bar": "missed, with an error in a change of substrate of 0.63 eV, against a bar of 0.40 and 1.31 for predicting no change", "least_change_taken_as_resolved": "0.65 eV"}, "hole barrier": {"bar": "missed, with an error in a change of substrate of 0.80 eV, against a bar of 0.40 and 1.71 for predicting no change", "least_change_taken_as_resolved": "0.8 eV"}}, "failed": {"a barrier's change between two metals on one substrate": "an error of 0.44 eV, against a bar of 0.40 and 0.38 for predicting no change", "work of separation": "an error in a change of 1.04 J/m², against a bar of 0.45 and 0.54 for predicting no change"}}, "known_limit": "Against measurements of liquid metals on crystals with a gap, this method's works of separation did worse than predicting no change. They are those of ideal, clean faces, and can be many times the measured ones, above all on diamond, SiC and nitrides. Where our DFT code holds a lanthanide's 4f shell in the core, it uses pslibrary's PAW files with an added f projector. That projector was set by agreement with VASP, so a repeat in VASP isn't wholly independent.", "warnings": ["The 4f electrons of Sm are held in the core, as for a trivalent atom, by pslibrary's PAW files with an added f projector that was set by agreement with VASP.", "Only those faces of Bi₂Al₄O₉ that have small cells were tried, so it may have one of lower energy.", "Nothing tests how far the two crystals would react in time, or whether this interface could be grown. Other faces, endings or oxygen contents can give very different values."], "caution": "Some of these results are doubtful; see the notes after them.", "substrate": {"formula": "Bi2Al4O9", "space_group": "Pbam", "lattice_lengths_A": [7.695, 8.102, 5.677], "face": "(001)", "cells_in_the_ending": 1, "outer_planes_before_relaxing": "Bi₂O₂, Al₂O₄ at 1.4 Å, Al₄O₆ at 2.8 Å (the cut goes through a plane of Bi₄O₄, and leaves it partly filled, with Bi₂O₂)", "on_the_relaxed_bare_face": "each element's outermost atom lies at a depth of 0.0 Å for O, 0.1 Å for Bi and 1.6 Å for Al", "hse06_gap_eV": 3.86, "r2scan_rvv10_gap_without_spin_orbit_coupling_eV": 3.17, "spin_orbit_coupling_included": true, "bare_ionisation_energy_eV": 5.94, "bare_electron_affinity_eV": 2.09}, "film": {"formula": "SmRh", "space_group": "Pm-3m", "lattice_lengths_A": [3.468, 3.468, 3.468], "face": "(100)", "cells_in_the_ending": 1, "outer_planes_before_relaxing": "Sm, Rh at 1.7 Å", "on_the_relaxed_bare_face": "each element's outermost atom lies at a depth of 0.0 Å for Sm and 1.5 Å for Rh", "note": "The lattice lengths are the unstrained crystal's, and the bare levels the strained film's.", "bare_work_function_eV": 3.18}, "fit": "5 cells of SmRh(100) on 1 of Bi₂Al₄O₉(001), with [02-1] along [100], in 62.3 Å² and 160 atoms; the film is strained by +4.5% and −0.8% in the plane and −1.3% along its normal", "values": {"electron_barrier_eV": 0.72, "hole_barrier_eV": 3.14, "work_of_separation_J_per_m2": 3.76, "shortest_distance_across_A": 2.19, "interface_dipole_eV": 0.37}, "standard_errors": {}, "definitions": {"electron_barrier_eV": "The substrate's conduction edge less the Fermi level.", "hole_barrier_eV": "The Fermi level less the substrate's valence edge.", "work_of_separation_J_per_m2": "The energy to part the interface into two relaxed slabs, with the film still strained.", "shortest_distance_across_A": "The shortest distance between an atom of the substrate and one of the film.", "interface_dipole_eV": "How far joining raises the film's levels against the substrate's, from where a common vacuum level puts them."}, "search": ["the learned potential PET-MAD, with D3's dispersion, relaxed 32 placings of 2 pairs of endings, and has a work of separation of 2.78 J/m² for this one", "Bi₂Al₄O₉ ends, before relaxing and in one cell of its face, in Bi₂O₂, Al₂O₄ at 1.4 Å, Al₄O₆ at 2.8 Å (the cut goes through a plane of Bi₄O₄, and leaves it partly filled, with Bi₂O₂)", "SmRh ends, before relaxing and in one cell of its face, in Sm, Rh at 1.7 Å", "the potential has no spin, and was given Y in place of Sm"], "other_endings": [], "bonding": "shortest distance across 2.19 Å (Sm–O, the film's atom first); contacts within 1.17 times their covalent radii and 0.7 Å of both atoms' shortest: Sm–O 17.6 per nm² at 2.19–2.66 Å, Rh–Bi 8.0 per nm² at 2.74–2.98 Å, Sm–Bi 1.6 per nm² at 3.30 Å", "structure": {"cell_A": [[7.695, 0.0, 0.0], [0.0, 8.102, 0.0], [0.0, 0.0, 50.4]], "symbols": "Bi Bi O O O O O O Al Al Al Al Al Al O O O O O O Al Al O O O O Bi Bi Bi Bi O O O O O O O O Al Al Al Al Al Al O O O O O O Al Al O O O O Bi Bi Bi Bi O O O O O O O O Al Al Al Al Al Al O O O O O O Al Al O O O O Bi Bi Bi Bi O O O O O O O O Al Al Al Al Al Al O O O O O O Al Al O O O O Bi Bi O O Rh Sm Rh Sm Rh Sm Rh Sm Rh Sm Rh Sm Rh Sm Rh Sm Rh Sm Rh Sm Rh Sm Rh Sm Rh Sm Rh Sm Rh Sm Rh Sm Rh Sm Rh Sm Rh Sm Rh Sm", "substrate_atoms": 120, "positions_from_the_learned_potential_A": [[6.68, 5.65, 7.56], [4.87, 1.59, 7.55], [6.65, 7.71, 7.43], [4.89, 3.66, 7.43], [6.57, 1.71, 8.85], [0.59, 6.31, 8.82], [4.98, 5.76, 8.85], [3.26, 2.25, 8.82], [7.45, 0.03, 8.99], [4.09, 4.07, 8.99], [6.63, 2.75, 10.32], [1.17, 5.35, 10.21], [2.68, 1.3, 10.21], [4.91, 6.8, 10.32], [0.11, 4.0, 10.46], [3.73, 8.05, 10.46], [6.52, 7.49, 10.39], [1.0, 0.72, 10.12], [2.84, 4.77, 10.12], [5.02, 3.43, 10.39], [0.0, 0.01, 11.65], [3.84, 4.06, 11.65], [1.03, 6.47, 11.62], [6.77, 1.68, 11.73], [2.82, 2.42, 11.62], [4.78, 5.73, 11.73], [6.41, 5.39, 13.1], [1.28, 2.71, 13.1], [2.56, 6.76, 13.1], [5.13, 1.34, 13.1], [6.59, 7.55, 13.1], [1.1, 0.55, 13.1], [2.75, 4.61, 13.1], [4.95, 3.5, 13.1], [6.72, 1.67, 14.52], [0.97, 6.43, 14.52], [4.82, 5.72, 14.52], [2.87, 2.38, 14.52], [0.0, 0.0, 14.58], [3.85, 4.05, 14.58], [6.55, 2.74, 15.94], [1.14, 5.36, 15.94], [2.7, 1.31, 15.94], [4.99, 6.79, 15.94], [0.0, 4.05, 15.94], [3.85, 0.0, 15.94], [6.64, 7.4, 15.94], [1.06, 0.71, 15.94], [2.79, 4.76, 15.94], [4.91, 3.34, 15.94], [0.0, 0.0, 17.3], [3.85, 4.05, 17.3], [0.97, 6.43, 17.36], [6.72, 1.67, 17.36], [2.87, 2.38, 17.36], [4.82, 5.72, 17.36], [6.41, 5.39, 18.78], [1.28, 2.71, 18.78], [2.56, 6.76, 18.78], [5.13, 1.34, 18.78], [6.59, 7.55, 18.78], [1.1, 0.55, 18.78], [2.75, 4.61, 18.78], [4.95, 3.5, 18.78], [6.72, 1.67, 20.2], [0.97, 6.43, 20.2], [4.82, 5.72, 20.2], [2.87, 2.38, 20.2], [0.0, 0.0, 20.26], [3.85, 4.05, 20.26], [6.55, 2.74, 21.62], [1.14, 5.36, 21.62], [2.7, 1.31, 21.62], [4.99, 6.79, 21.62], [0.0, 4.05, 21.62], [3.85, 0.0, 21.62], [6.64, 7.4, 21.62], [1.06, 0.71, 21.62], [2.79, 4.76, 21.62], [4.91, 3.34, 21.62], [0.0, 0.0, 22.98], [3.85, 4.05, 22.98], [0.97, 6.43, 23.04], [6.72, 1.67, 23.04], [2.87, 2.38, 23.04], [4.82, 5.72, 23.04], [6.41, 5.37, 24.45], [1.26, 2.76, 24.45], [2.56, 6.78, 24.43], [5.14, 1.32, 24.46], [6.58, 7.55, 24.46], [1.1, 0.59, 24.47], [2.75, 4.62, 24.46], [4.91, 3.46, 24.48], [6.73, 1.65, 25.88], [0.98, 6.47, 25.84], [4.8, 5.66, 25.87], [2.8, 2.42, 25.95], [7.69, 0.0, 25.91], [3.81, 4.03, 25.89], [6.66, 2.75, 27.28], [1.1, 5.4, 27.26], [2.63, 1.27, 27.32], [4.87, 6.78, 27.25], [0.05, 4.05, 27.01], [3.73, 8.05, 27.04], [6.49, 7.42, 27.2], [0.99, 0.66, 27.38], [2.76, 4.71, 27.32], [4.97, 3.31, 27.26], [7.46, 8.04, 28.56], [3.94, 4.01, 28.5], [0.7, 6.36, 28.76], [6.86, 1.81, 28.82], [2.95, 2.3, 28.76], [4.68, 5.75, 28.71], [0.21, 4.65, 30.2], [3.05, 7.86, 31.65], [6.66, 7.81, 30.25], [4.46, 3.76, 30.38], [1.99, 7.19, 42.97], [2.76, 1.52, 41.84], [2.0, 7.2, 40.08], [2.77, 1.54, 38.51], [2.0, 7.21, 36.8], [2.77, 1.61, 35.0], [1.97, 7.31, 34.03], [2.55, 2.54, 30.76], [3.53, 3.95, 42.97], [4.3, 6.39, 41.84], [3.54, 3.96, 40.08], [4.3, 6.4, 38.51], [3.54, 3.97, 36.8], [4.4, 6.37, 34.98], [3.68, 3.84, 33.74], [5.21, 5.92, 30.72], [6.61, 5.57, 42.97], [7.38, 8.01, 41.84], [6.61, 5.58, 40.08], [7.38, 8.02, 38.51], [6.61, 5.59, 36.8], [7.29, 8.08, 35.29], [6.82, 5.48, 33.53], [7.59, 7.82, 32.17], [0.45, 2.33, 42.97], [1.22, 4.77, 41.84], [0.46, 2.34, 40.08], [1.23, 4.78, 38.51], [0.46, 2.35, 36.8], [1.21, 4.76, 35.42], [0.36, 2.43, 33.25], [1.79, 5.09, 32.56], [5.07, 0.71, 42.97], [5.84, 3.14, 41.84], [5.07, 0.72, 40.08], [5.84, 3.16, 38.51], [5.07, 0.73, 36.8], [5.93, 3.11, 34.98], [5.09, 0.68, 33.36], [6.07, 2.16, 30.68]], "relaxed_positions_A": [[6.68, 5.65, 7.56], [4.87, 1.59, 7.55], [6.65, 7.71, 7.43], [4.89, 3.66, 7.43], [6.57, 1.71, 8.85], [0.59, 6.31, 8.82], [4.98, 5.76, 8.85], [3.26, 2.25, 8.82], [7.45, 0.03, 8.99], [4.09, 4.07, 8.99], [6.63, 2.75, 10.32], [1.17, 5.35, 10.21], [2.68, 1.3, 10.21], [4.91, 6.8, 10.32], [0.11, 4.0, 10.46], [3.73, 8.05, 10.46], [6.52, 7.49, 10.39], [1.0, 0.72, 10.12], [2.84, 4.77, 10.12], [5.02, 3.43, 10.39], [0.0, 0.01, 11.65], [3.84, 4.06, 11.65], [1.03, 6.47, 11.62], [6.77, 1.68, 11.73], [2.82, 2.42, 11.62], [4.78, 5.73, 11.73], [6.41, 5.39, 13.1], [1.28, 2.71, 13.1], [2.56, 6.76, 13.1], [5.13, 1.34, 13.1], [6.59, 7.55, 13.1], [1.1, 0.55, 13.1], [2.75, 4.61, 13.1], [4.95, 3.5, 13.1], [6.72, 1.67, 14.52], [0.97, 6.43, 14.52], [4.82, 5.72, 14.52], [2.87, 2.38, 14.52], [0.0, 0.0, 14.58], [3.85, 4.05, 14.58], [6.55, 2.74, 15.94], [1.14, 5.36, 15.94], [2.7, 1.31, 15.94], [4.99, 6.79, 15.94], [0.0, 4.05, 15.94], [3.85, 0.0, 15.94], [6.64, 7.4, 15.94], [1.06, 0.71, 15.94], [2.79, 4.76, 15.94], [4.91, 3.34, 15.94], [0.0, 0.0, 17.3], [3.85, 4.05, 17.3], [0.97, 6.43, 17.36], [6.72, 1.67, 17.36], [2.87, 2.38, 17.36], [4.82, 5.72, 17.36], [6.41, 5.39, 18.78], [1.28, 2.71, 18.78], [2.56, 6.76, 18.78], [5.13, 1.34, 18.78], [6.59, 7.55, 18.78], [1.1, 0.55, 18.78], [2.75, 4.61, 18.78], [4.95, 3.5, 18.78], [6.72, 1.67, 20.2], [0.97, 6.43, 20.2], [4.82, 5.72, 20.2], [2.87, 2.38, 20.2], [0.0, 0.0, 20.26], [3.85, 4.05, 20.26], [6.55, 2.74, 21.62], [1.14, 5.36, 21.62], [2.7, 1.31, 21.62], [4.99, 6.79, 21.62], [0.0, 4.05, 21.62], [3.85, 0.0, 21.62], [6.64, 7.4, 21.62], [1.06, 0.71, 21.62], [2.79, 4.76, 21.62], [4.91, 3.34, 21.62], [0.0, 0.0, 22.98], [3.85, 4.05, 22.98], [0.97, 6.43, 23.04], [6.72, 1.67, 23.04], [2.87, 2.38, 23.04], [4.82, 5.72, 23.04], [6.42, 5.36, 24.43], [1.25, 2.76, 24.43], [2.59, 6.8, 24.43], [5.12, 1.31, 24.46], [6.59, 7.54, 24.45], [1.1, 0.58, 24.5], [2.73, 4.62, 24.46], [4.96, 3.47, 24.46], [6.72, 1.61, 25.94], [1.07, 6.56, 25.95], [4.82, 5.7, 25.83], [2.81, 2.4, 25.89], [7.66, -0.01, 25.89], [3.84, 4.04, 25.89], [6.61, 2.9, 27.18], [1.16, 5.26, 27.19], [2.82, 1.3, 27.29], [4.94, 6.78, 27.23], [0.08, 4.04, 26.58], [3.9, 8.13, 26.89], [6.6, 7.38, 27.24], [1.15, 0.63, 27.69], [2.79, 4.68, 27.28], [4.96, 3.44, 27.25], [7.79, 7.46, 28.53], [3.91, 4.11, 28.57], [0.84, 5.95, 28.74], [6.91, 2.46, 28.83], [3.1, 2.32, 28.74], [4.69, 5.87, 28.71], [0.02, 4.46, 31.33], [3.31, 8.59, 32.27], [7.22, 8.1, 30.07], [4.18, 4.0, 30.42], [3.32, 6.02, 43.28], [4.09, 0.36, 42.15], [3.33, 6.04, 40.39], [4.1, 0.37, 38.82], [3.33, 6.04, 37.11], [4.03, 0.34, 35.49], [3.2, 6.18, 33.71], [1.13, 1.94, 29.77], [4.86, 2.78, 43.28], [5.63, 5.22, 42.15], [4.87, 2.79, 40.39], [5.64, 5.23, 38.82], [4.87, 2.8, 37.11], [5.65, 5.24, 34.99], [4.79, 2.52, 33.88], [5.04, 6.11, 30.87], [7.94, 4.4, 43.28], [8.71, 6.84, 42.15], [7.94, 4.42, 40.39], [8.71, 6.85, 38.82], [7.95, 4.42, 37.11], [8.67, 6.79, 35.49], [8.19, 4.44, 34.04], [8.07, 7.47, 32.12], [1.78, 1.16, 43.28], [2.56, 3.6, 42.15], [1.79, 1.17, 40.39], [2.56, 3.61, 38.82], [1.79, 1.18, 37.11], [2.63, 3.59, 35.59], [-0.45, 2.11, 32.64], [2.87, 3.78, 32.34], [6.4, -0.46, 43.28], [7.17, 1.98, 42.15], [6.41, -0.45, 40.39], [7.18, 1.99, 38.82], [6.41, -0.44, 37.11], [7.2, 1.96, 35.37], [5.84, -0.19, 33.44], [5.52, 1.99, 30.52]], "largest_force_eV_per_A": 0.075}, "notes_on_the_results": {"warnings": ["Bi₂Al₄O₉'s bare levels, and so the dipole, are those of its partly filled plane, and may be far from a real surface's. So may the line-up, where the crystals hardly bond.", "The joined cell has rearranged, moving an atom of Bi in Bi₂Al₄O₉ by 2.9 Å and an atom of Sm in SmRh by 4.0 Å, and another search could end elsewhere.", "The crystals have begun to react or mix, and the values include that. These atoms have lost at least half of their shortest bonds to their own crystal, and are bonded to the other: 1 O of Bi₂Al₄O₉ (from Al to Sm), 2 Bi of Bi₂Al₄O₉ (from O to Rh) and 2 O of Bi₂Al₄O₉ (from Bi to Sm)."]}, "run_times": ["structure search with the learned potential PET-MAD and D3 (160 atoms): 463 s on 16 vCPUs (Intel Xeon).", "r²SCAN+rVV10 potentials and edges of a bulk crystal in our DFT code (30 atoms): 7 s on 16 vCPUs (AMD EPYC).", "HSE06 band edges of a bulk crystal in our DFT code (30 atoms): 16 s on 60 vCPUs (AMD EPYC).", "r²SCAN+rVV10 relaxation of a slab in our DFT code, 4 runs (40 to 160 atoms): 28 to 1,157 s each on 16 vCPUs (AMD EPYC, Intel Xeon).", "r²SCAN+rVV10 single point of a slab in our DFT code, 3 runs (40 to 160 atoms): 38 to 286 s each on 16 vCPUs (AMD EPYC, Intel Xeon)."]}